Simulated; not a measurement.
{"reaction": "Rh(C2H4)2(acac) + HBr → Rh(C2H4)2Br + Hacac", "what": "Protolysis in the gas: the Br of HBr takes the place of acac on Rh, and that leaves with its H.", "abbreviations": {"Hacac": "acetylacetone (enol), C5H8O2", "acac": "acetylacetonate, C5H7O2"}, "about": "One reaction of two uncharged molecules in the gas. The first is a precursor for atomic layer or chemical vapour deposition, a fragment of one or the product of its earlier exchanges, and the other a co-reactant, etchant, by-product or radical that it may meet. Such reactions run where doses overlap, and are only analogues of those on a surface. The reaction was listed by rule, so the same pair may react faster in another way, and its molecules may never have been made. Each is taken as a monomer, though some, such as BH3 and many of Al's, dimerise. Formulas show which atoms are joined, and no multiple bonds.", "method": {"program": "PySCF 2.15.1, in Gaussian basis sets with density fitting. Elements beyond Kr have scalar-relativistic core potentials, and lighter ones no relativity.", "search": "The learned potential OrbMol-v2 searched each molecule's shapes, conformers and spins. It sought the path from random guesses with the bonds half made, and by drawing the free molecules together, and followed each saddle down on both sides. Isomers of one complex are taken to interconvert freely.", "structures": "The lowest few forms of each molecule and the lowest path's saddles were relaxed in ωB97X-D3(BJ), in def2-TZVP with def2-SVP on C and H. So were that path's intermediates, and the reactants' complex and the deepest one where the potential binds them by over 34 kJ/mol, in one whole spin. That functional also gave the harmonic vibrations (by finite differences), the dipoles, the Mayer bond orders and the Hirshfeld charges, whose free atoms are spherical, spin-restricted Hartree–Fock ones.", "energies": "Single points on those structures in def2-TZVPD, with no counterpoise correction. ωB97M-V is the main method, and each molecule has the spin that is lowest in it. Open shells are unrestricted, and so is a singlet saddle, pair's complex or molecule with a partly filled d shell, where ωB97X-D3(BJ) finds that lower. Those states were tested for stability only in that functional, from which the others start. The d⁰ molecules of Cr, Ru and Os were tested too, unless a doubt says otherwise, but are taken as open shells only where all four functionals prefer that by 8 kJ/mol or more, since exact exchange favours it. Other singlet molecules are restricted and untested. r²SCAN has no exact exchange, and usually puts barriers too low. Spin–orbit coupling is left out, but for the levels of free O, OH and halogen atoms, which are from separate first-order PBE0 runs in our DFT code.", "thermal_terms": "Ideal gases at 1 bar, of rigid rotors with unscaled harmonic vibrations, each in one conformer. The entropy of modes under about 100 cm⁻¹ is damped by Grimme's formula. All the methods share these terms.", "rates": "Transition-state theory from the free reactants over each saddle, with Eckart's tunnelling. That is in series with their meeting, as hard spheres 5 Å across, and with the products' parting, by detailed balance with such a meeting (or for a single product, with its falling apart at kT/h). They're forward rates, in the limit of high pressure, with any complex in a steady state. An error of 10 kJ/mol changes one eightfold at 300 °C. The shared entropies' error can be tenfold too, and isn't in the spread."}, "known_errors": ["Against measurements on small molecules, ωB97M-V missed three of our five marks. Its reaction enthalpies are off by 7 kJ/mol on average (8%) in 27 cases with no transition metal, which passed, and by 20 (24%) in 14 with one, which missed. Its 16 rates of abstraction are off threefold on average, which passed. Its 12 other rates are off twentyfold, and their changes between like cases by 106%, which missed. The worst are its only two of transition metals: Ti(NMe2)4 with NH3 is ten million times too slow, for no known reason, and Fe(CO)4 with H2, which changes spin, 20,000 times too fast. Its 20 activation energies are off by 7 kJ/mol (42%), which missed. In that order CCSD(T), which lacks that Ti case, is off by 6%, 16%, elevenfold, eightfold and 21%. Four more cases have no calculated rate. Nearly all the rates are of silanes and germanes, and none is of Mo, W, Ru, Rh or Ir, nor of an exchange between centres, a silylation, an addition to an oxo or a transfer of O.", "In 47 random cases with a rate, most of them small, a separate search from other random starts gave one over ten times higher in 1 (2%), by 300,000 times, and over ten times lower in 2.", "DFT refines only the potential's lowest saddle for a stage, unless that fails. "], "molecules": {"Rh(C2H4)2(acac)": {"spin": "singlet", "reacting_bonds": ["Rh–O 2.05 Å, order 0.36; summed over that group's 2 donor atoms, 0.72"], "charges_e": ["Rh +0.36"], "dipole_D": 1.29, "symmetry_number": 2}, "HBr": {"spin": "singlet", "reacting_bonds": ["H–Br 1.42 Å, order 0.99"], "dipole_D": 0.95, "symmetry_number": 1}, "Rh(C2H4)2Br": {"spin": "singlet", "reacting_bonds": ["Rh–Br 2.40 Å, order 0.84"], "charges_e": ["Rh +0.36"], "dipole_D": 4.95, "symmetry_number": 1}, "Hacac": {"spin": "singlet", "reacting_bonds": ["H–O 1.01 Å, order 0.86"], "dipole_D": 3.23, "symmetry_number": 1}}, "reaction_enthalpy_at_298_K_kJ_mol": {"ωB97M-V": 41.9, "PW6B95-D3(BJ)": 32.8, "PBE0-D3(BJ)": 26.8, "r²SCAN-D4": 42.5, "range": "15.7 kJ/mol, 44% of their mean size", "signs": "agree"}, "of_which_zero_point_kJ_mol": 9.9, "reaction_entropy_at_298_K_J_mol_K": 55.4, "ωB97M-V_reaction_free_energy_at_1_bar_kJ_mol": {"100 °C": 21.0, "200 °C": 15.4, "300 °C": 9.9, "400 °C": 4.6}, "paths": [{"whole_spin": "singlet", "tries": 208, "path": "The lowest found. A lower one may exist.", "stages": [{"saddle_between": "the reactants' complex and the products' complex, by descents in DFT", "imaginary_mode_cm-1": "516i", "enthalpy_over_the_free_reactants_at_298_K_kJ_mol": {"ωB97M-V": 12.3, "PW6B95-D3(BJ)": 15.5, "PBE0-D3(BJ)": 6.4, "r²SCAN-D4": 5.3, "range": "10.2 kJ/mol, 103% of their mean size", "signs": "agree"}, "of_which_zero_point_kJ_mol": -0.4, "entropy_at_298_K_J_mol_K": -139.8, "parting": ["Rh–O 2.10 Å, order 0.29; summed over that group's 2 donor atoms, 0.55", "H–Br 1.70 Å, order 0.55"], "forming": ["Rh–Br 3.04 Å, order 0.26", "H–O 1.19 Å, order 0.42"], "charge_on_the_first_reactants_atoms_e": 0.25, "structure_Å": "Rh 0.00 0.00 0.00; C 0.58 -1.68 -1.07; H 1.68 -1.66 -1.09; H 0.10 -1.75 -2.06; C -0.10 -2.08 0.08; H -1.12 -2.49 0.02; H 0.46 -2.40 0.97; C -1.50 0.42 -1.40; H -1.48 -0.25 -2.27; H -1.39 1.49 -1.65; C -2.09 0.02 -0.20; H -2.55 -0.96 -0.10; H -2.45 0.78 0.51; C -0.33 3.46 2.71; H -1.39 3.20 2.87; H 0.14 3.70 3.67; H -0.30 4.34 2.06; C 0.35 2.32 2.01; O -0.22 2.00 0.84; C 1.47 1.72 2.52; H 1.89 2.16 3.43; C 2.19 0.58 1.98; C 3.58 0.34 2.51; H 3.89 -0.69 2.28; H 3.64 0.53 3.59; H 4.26 1.04 2.00; O 1.75 -0.22 1.13; Br 1.67 2.18 -1.30; H 0.54 2.27 -0.04"}], "lowest_complexes_found": [{"what": "the products' complex", "enthalpy_over_the_free_reactants_at_298_K_kJ_mol": {"ωB97M-V": -57.8, "PW6B95-D3(BJ)": -58.4, "PBE0-D3(BJ)": -63.8, "r²SCAN-D4": -56.0, "range": "7.8 kJ/mol, 13% of their mean size", "signs": "agree"}, "entropy_at_298_K_J_mol_K": -129.5, "parting": ["Rh–O 2.14 Å, order 0.17", "H–Br 4.17 Å, order 0.00"], "forming": ["Rh–Br 2.47 Å, order 0.74", "H–O 1.00 Å, order 0.90"], "charge_on_the_first_reactants_atoms_e": 0.22}]}], "rates": {"°C": [100, 200, 300, 400], "log10_rate_constant_cm3_per_molecule_and_s": {"ωB97M-V": [-15.5, -15.0, -14.7, -14.4], "PW6B95-D3(BJ)": [-15.9, -15.4, -15.0, -14.7], "PBE0-D3(BJ)": [-14.7, -14.4, -14.1, -14.0], "r²SCAN-D4": [-14.5, -14.2, -14.0, -13.9], "range": [1.4, 1.2, 1.0, 0.8]}, "ωB97M-V_log10_chance_per_collision": [-5.9, -5.5, -5.2, -5.0], "ωB97M-V_limited_at_300_°C_by": "a saddle", "ωB97M-V_tunnelling_factor_at_the_highest_saddle": [1.0, 1.0, 1.0, 1.0]}, "run_times": ["search over shapes, conformers and spins, with the learned potential OrbMol-v2 (27 atoms): 146 s on 16 vCPUs (AMD EPYC).", "ωB97X-D3(BJ) relaxations and vibrations, and single points in four functionals, in PySCF (27 atoms): 2,553 s on 16 vCPUs (Intel Xeon).", "search over shapes, conformers and spins, with the learned potential OrbMol-v2, 3 runs (2 to 15 atoms): 14 to 69 s each on 4 vCPUs (AMD EPYC).", "ωB97X-D3(BJ) relaxations and vibrations, and single points in four functionals, in PySCF (2 atoms): 10 s on 4 vCPUs (AMD EPYC).", "ωB97X-D3(BJ) relaxations and vibrations, and single points in four functionals, in PySCF, 2 runs (14 to 15 atoms): 399 to 1,038 s each on 8 vCPUs (AMD EPYC).", "search for a reaction's path, with the learned potential OrbMol-v2, 2 runs (29 atoms): 840 to 1,250 s each on 16 vCPUs (AMD EPYC, Intel Xeon).", "ωB97X-D3(BJ) saddle search and vibrations, and single points in four functionals, in PySCF (29 atoms): 14,607 s on 16 vCPUs (Intel Xeon).", "ωB97X-D3(BJ) relaxation of a complex, its vibrations, and single points in four functionals, in PySCF (29 atoms): 4,027 s on 16 vCPUs (Intel Xeon)."]}